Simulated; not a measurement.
{"material": "Cmcm CaAg(001) on I4/mmm SnF₄(001)", "family": "metals on semiconductors and insulators", "design": {"substrate": "SnF4", "film": "CaAg", "fit": 1}, "method": "Our DFT code. r²SCAN+rVV10 with PAW at 480 eV and a dipole correction, on two stoichiometric slabs that meet at one interface, in vacuum. A metal's slab is about 12 Å thick, and another's about 18 to 22 Å, or less in the densest crystals. The learned potential PET-MAD, with D3, thins the strained film, relaxes each slab's far face, and searches the placings of a few stored endings. It moves a magnetic metal, and some other magnets, only as a whole, and those thin as a usual metal does. For up to three pairs of endings, DFT then relaxes up to 6 Å on each side of the interface, with the rest of the film rigid, and the same atoms of each slab alone. The values are those of the pair with the highest work of separation less the cost of its two cuts, which is the potential's less what the bare slabs gain in DFT. Band edges are the unstrained bulk crystals' in HSE06, plus spin–orbit shifts from r²SCAN in VASP where an element is as heavy as Cu (in a magnet, only with Se, Br, Te or I). They are lined up by the atoms' potentials in each slab's middle, and followed to the interface along any field there. Where a metal's carriers enter r²SCAN's own bands, they are read just behind the relaxed atoms. The crystals were relaxed once beforehand in VASP's r²SCAN+rVV10, and PET-MAD ranked their faces.", "check_against_measurements": {"summary": "The barriers were compared with published measurements on 249 pairs, whatever face was measured and with a pair's two barriers related by its measured gap, and were 0.45 eV off for electrons and 0.53 for holes (root mean square), with the largest misses on wide gaps. Their differences between two substrates under one metal beat predicting none, though for electrons only narrowly without the gaps of over 5 eV, but those between two metals on one substrate didn't: they were 0.44 eV off against 0.38, though 70% of those measured at 0.2 eV or more had the right sign. The works were compared with those of 62 pairs, mostly from liquid drops on ceramics or glass and then raised by 28% (the median by which the solid metals' calculated surface energies exceed their liquids' measured surface tensions), and were 0.76 J/m² too high on average, most of all on nitrides, SiC and diamond, and their differences were worse than predicting none (1.04 against 0.54 J/m²). The dipole is unchecked. Where two metals' barriers were calculated to differ by 0.65 eV or more, the measured difference was typically a third of that, so a ranking of metals is the calculation's, and may not hold in real contacts. The 25 electron barriers that were calculated at 0.6 eV or less, with 1.5 eV or more for holes, were 0.5 eV too low on average. About a fifth of the library was added after this comparison: most of its magnets, ordered alloys and semimetals, every crystal of over 24 atoms, and those with Pr, Nd or a noble gas. Eleven electron barriers with those metals, seven of them Cr's, were then 0.77 eV off, or 0.43 without Cr on BN, which was 2.2 eV too low. Three more were stopped unfinished.", "properties": {"electron barrier": {"bar": "missed, with an error in a change of substrate of 0.63 eV, against a bar of 0.40 and 1.31 for predicting no change", "least_change_taken_as_resolved": "0.65 eV"}, "hole barrier": {"bar": "missed, with an error in a change of substrate of 0.80 eV, against a bar of 0.40 and 1.71 for predicting no change", "least_change_taken_as_resolved": "0.8 eV"}}, "failed": {"a barrier's change between two metals on one substrate": "an error of 0.44 eV, against a bar of 0.40 and 0.38 for predicting no change", "work of separation": "an error in a change of 1.04 J/m², against a bar of 0.45 and 0.54 for predicting no change"}}, "known_limit": "Against measurements of liquid metals on crystals with a gap, this method's works of separation did worse than predicting no change. They are those of ideal, clean faces, and can be many times the measured ones, above all on diamond, SiC and nitrides. Our DFT code often warns that a k-mesh, which is shifted off Γ, lacks the crystal's symmetry. For 107 bulk crystals with that warning, the HSE06 gaps were within 0.1 eV of VASP's. Its effect on the slabs is untested.", "no_result": "In the learned potential PET-MAD the two crystals' atoms mix at once, so the search found no abrupt interface.", "run_times": ["r²SCAN+rVV10 potentials and edges of a bulk crystal in our DFT code (5 atoms): 5 s on 16 vCPUs (AMD EPYC).", "HSE06 band edges of a bulk crystal in our DFT code (5 atoms): 6 s on 16 vCPUs (AMD EPYC)."]}